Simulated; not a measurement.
{"subject": "Diffusion of Al along the Σ7 (321)[-111] symmetric tilt boundary of Ir (fcc)", "series": ["Solutes and the host's own atoms diffusing along the Σ7 (321)[-111] symmetric tilt boundary of Ir (fcc), in which the moving element changes", "Diffusion of Al along grain boundaries of Ir (fcc), in which the boundary changes", "Diffusion of Al along the Σ7 (321)[-111] symmetric tilt boundary of metals, in which the host changes"], "method": "Plane-wave PAW r²SCAN, at a cutoff of 570 eV, with no spin–orbit coupling, zero-point energy, tunnelling or entropy. The periodic cell has 144 sites and one defect, 8.6 Å from its images. Its size is fixed, as are the atoms at its second boundary, 12.6 Å away. The perfect crystal's cell has 108 sites, and meshes that are about as dense. A learned potential proposed the defect's forms and the hops between them, some of several atoms at once, within about 4.5 Å of the boundary. An optimiser of ours then relaxed on r²SCAN's forces the forms that might be lowest, and the forms and saddles of the lowest routes, aiming at 0.03 eV/Å, on 5 k-points and with a Gaussian smearing of 0.25 eV. Those runs had no spin. It passed by those of the host's hops that the potential, corrected by the case's DFT results, put about 0.3 eV or more under their route's top. Hops in which atoms pass from site to site in a ring round the cell were left out. Each relaxed hop was traced from end to end, in steps that move no atom by more than about 1 Å, so a short one may have no points but its ends and its top. No frequencies were calculated. Each energy is a single point on 29 k-points, with a search for lower electronic states, extrapolated from a smearing of 0.15 eV. There the program solves a few k-points and interpolates to the rest, and the search's trials take a coarser mesh. The other methods are such single points on r²SCAN's deciding structures, on 29 k-points, scaled to their own volume of Ir: PBEsol (330 eV, lengths × 0.9959) and RPBE (330 eV, lengths × 1.011). Lengths, charges and moments are r²SCAN's. A route is a chain of hops that carries Al on without end, at least partly along the named direction, and its migration barrier is its highest point over that defect's lowest form. A guest and its vacancy or extra atom travel together, within about half the cell's width, so routes on which they part are left out. Each activation energy counts from the lowest state in its own cell, so where the boundary binds the mover it can have a higher one than the crystal and still carry more. An activation energy adds the cost of forming that defect from the lowest state of Al in the same cell, with the host's atoms taken from or given to the perfect crystal.", "known_errors": "In random cases without a gap, a second search, twice as hard and on another potential, changed the easiest direction's value by 0.03 eV on average (2% of the mean value), and by over 0.1 eV in 4 of 32, and the other direction's by 0.02 eV on average (1% of the mean value), and by over 0.1 eV in 3 of 32. In tests, mostly of metals' grain boundaries, a new search in a cell of about twice the area changed the easiest direction's value by 0.15 eV on average (8% of the mean value), and by over 0.1 eV in 7 of 12, and the other direction's by 0.13 eV on average (6% of the mean value), and by over 0.1 eV in 3 of 11. One ordered boundary or interface at 0 K isn't a real one, which is more disordered and has many routes.", "lab_check": "This sort missed its lab check, of activation energies in metals. Differences between guests in one metal were off by 0.41 eV, or 148% of their measured size. Differences between metals' self-diffusion were off by 0.50 eV, or 54% of their measured size. Most guests' measurements are of the triple product, which includes segregation, and were compared with the route's top over the guest in the perfect crystal. The median of three of our higher-energy boundaries stood for a polycrystal. Each was taken in its easiest direction, though a real polycrystal needs the harder ones too.", "clean_boundary": {"method": "r²SCAN", "crystal": "fcc", "sigma": 7, "disorientation_deg": 38.21, "energy_J_m2": 1.521, "excess_volume_A": 0.28, "work_of_separation_J_m2": 4.77, "roomiest_hole_radius_A": 2.17, "roomiest_hole_radius_in_the_bulk_A": 1.92, "repeat_in_coincidence_cells": 1, "found_by": "A search of 1,725 trials on interatomic potentials, ranked by the learned PET-MAD, varied the grains' slide, the boundary's number of atoms and its repeat, at the crystal's composition. r²SCAN relaxed the lowest candidates, and this is the lowest of those that ended soundly, or the simplest that ties with it."}, "in_the_perfect_crystal": [{"defect": "Al on a site", "searched": {"PET-MAD": {"starts": 5, "forms": 1}, "r²SCAN": {"forms": 1}}, "forms": [{"form": "A", "Al": {"neighbours_A": {"Ir": [2.71, 2.71, 2.71, 2.71, 2.71, 2.71, 2.71, 2.71, 2.71, 2.71, 2.71, 2.71]}, "next_atom_beyond_those_A": 3.83, "Voronoi_volume_A3": 14.1, "from_the_nearest_Ir_site_A": 0.0, "Bader_charge_e": 2.32}, "over_the_lowest_form_eV": {"r²SCAN": 0.0}}], "lowest_form_over_the_lowest_state_of_Al_here_eV": {"r²SCAN": 0.0, "PBEsol": 0.0, "RPBE": 0.0}}, {"defect": "Al in place of Ir, with one Ir vacancy", "searched": {"PET-MAD": {"starts": 20, "forms": 4, "paths": 6}, "r²SCAN": {"forms": 3, "paths": 2}}, "forms": [{"form": "A", "Al": {"neighbours_A": {"Ir": [2.69, 2.69, 2.69, 2.69, 2.71, 2.71, 2.71, 2.73, 2.73, 2.73, 2.73, 2.78]}, "next_atom_beyond_those_A": 3.79, "Voronoi_volume_A3": 14.2, "from_the_nearest_Ir_site_A": 0.05, "Bader_charge_e": 2.32}, "emptiest_Ir_site_before_it_was_emptied": {"neighbours_A": {"Ir": [2.72, 2.72, 2.72, 2.72, 2.72, 2.72, 2.72, 2.72, 2.72, 2.72, 2.72, 2.72]}, "next_atom_beyond_those_A": 3.84, "Voronoi_volume_A3": 14.2}, "nearest_atom_to_that_site_now_A": 2.67, "Al_to_that_A": 5.38, "over_the_lowest_form_eV": {"r²SCAN": 0.0}}, {"form": "B", "Al": {"neighbours_A": {"Ir": [2.65, 2.65, 2.65, 2.65, 2.69, 2.7, 2.77, 2.77, 2.77, 2.77, 2.81]}, "next_atom_beyond_those_A": 3.72, "Voronoi_volume_A3": 15.4, "from_the_nearest_Ir_site_A": 0.12, "Bader_charge_e": 2.27}, "emptiest_Ir_site_before_it_was_emptied": {"neighbours_A": {"Ir": [2.72, 2.72, 2.72, 2.72, 2.72, 2.72, 2.72, 2.72, 2.72, 2.72, 2.72, 2.72]}, "next_atom_beyond_those_A": 3.84, "Voronoi_volume_A3": 14.2}, "nearest_atom_to_that_site_now_A": 2.6, "Al_to_that_A": 2.6, "over_the_lowest_form_eV": {"r²SCAN": 0.11}}], "lowest_form_over_the_lowest_state_of_Al_here_eV": {"r²SCAN": 1.61, "PBEsol": 1.85, "RPBE": 1.52}, "main_hops": [{"hop": 1, "between_forms": ["B", "B"], "atoms_that_move_A": [["Al", 2.48]], "Al_at_the_top": {"neighbours_A": {"Ir": [2.42, 2.42, 2.42, 2.42]}, "next_atom_beyond_those_A": 2.98, "Voronoi_volume_A3": 17.5, "Bader_charge_e": 2.24}, "top_over_its_two_ends_eV": {"r²SCAN": [0.69, 0.69]}, "top_over_the_lowest_form_eV": {"r²SCAN": 0.81}}, {"hop": 2, "between_forms": ["B", "B"], "atoms_that_move_A": [["Ir", 2.68]], "Ir_at_the_top": {"neighbours_A": {"Al": [2.41], "Ir": [2.46, 2.5, 2.58, 2.8, 2.8, 3.06, 3.07]}, "next_atom_beyond_those_A": 3.48, "Voronoi_volume_A3": 17.8, "Bader_charge_e": -0.36}, "top_over_its_two_ends_eV": {"r²SCAN": [2.39, 2.39]}, "top_over_the_lowest_form_eV": {"r²SCAN": 2.5}}], "lowest_route_in_any_direction": {"hops_in_a_repeat": 4, "repeat_A": 2.72, "highest_hop": 2, "migration_barrier_eV": {"r²SCAN": 2.5, "PBEsol": 2.6, "RPBE": 2.33}}}, {"defect": "Al as an interstitial, or on a site beside an interstitial Ir atom", "not_calculated": "The learned potential put this defect's forms, and any routes that it found, over 1 eV above another's."}], "at_the_boundary": [{"defect": "Al on a site", "searched": {"PET-MAD": {"starts": 24, "forms": 8}, "r²SCAN": {"forms": 5}}, "forms": [{"form": "A", "Al": {"height_A": 0.81, "neighbours_A": {"Ir": [2.5, 2.52, 2.57, 2.63, 2.66, 2.79, 2.81, 2.89, 3.02, 3.06, 3.16]}, "next_atom_beyond_those_A": 3.52, "Voronoi_volume_A3": 15.7, "from_the_nearest_Ir_site_A": 0.13, "Bader_charge_e": 2.22}, "over_the_lowest_form_eV": {"r²SCAN": 0.0}}, {"form": "B", "Al": {"height_A": 3.46, "neighbours_A": {"Ir": [2.7, 2.71, 2.71, 2.71, 2.71, 2.71, 2.72, 2.72, 2.74, 2.74, 2.76, 2.77]}, "next_atom_beyond_those_A": 3.68, "Voronoi_volume_A3": 14.3, "from_the_nearest_Ir_site_A": 0.01, "Bader_charge_e": 2.3}, "over_the_lowest_form_eV": {"r²SCAN": 0.06}}, {"form": "C", "Al": {"height_A": 0.49, "neighbours_A": {"Ir": [2.5, 2.53, 2.53, 2.58, 2.61, 2.61, 2.68, 2.7, 2.79]}, "next_atom_beyond_those_A": 3.42, "Voronoi_volume_A3": 14.5, "from_the_nearest_Ir_site_A": 0.13, "Bader_charge_e": 2.24}, "over_the_lowest_form_eV": {"r²SCAN": 0.1}}], "lowest_form_over_the_lowest_state_of_Al_here_eV": {"r²SCAN": 0.0, "PBEsol": 0.0, "RPBE": 0.0}}, {"defect": "Al in place of Ir, with one Ir vacancy", "searched": {"PET-MAD": {"starts": 289, "forms": 299, "paths": 1198}, "r²SCAN": {"forms": 31, "paths": 16, "further_tops_looked_at": 42}}, "forms": [{"form": "A", "Al": {"height_A": 0.17, "neighbours_A": {"Ir": [2.7, 2.72, 2.72, 2.73, 2.76, 2.79, 2.81, 2.83, 2.88]}, "next_atom_beyond_those_A": 3.38, "Voronoi_volume_A3": 17.9, "from_the_nearest_Ir_site_A": 0.95, "Bader_charge_e": 2.13}, "emptiest_Ir_site_before_it_was_emptied": {"height_A": 0.54, "neighbours_A": {"Ir": [2.52, 2.55, 2.58, 2.6, 2.63, 2.64, 2.66, 2.68, 2.73]}, "next_atom_beyond_those_A": 3.5, "Voronoi_volume_A3": 14.7}, "nearest_atom_to_that_site_now_A": 1.66, "Al_to_that_A": 1.66, "over_the_lowest_form_eV": {"r²SCAN": 0.0}}, {"form": "B", "Al": {"height_A": 0.4, "neighbours_A": {"Ir": [2.5, 2.63, 2.64, 2.64, 2.66, 2.67, 2.73, 2.86, 3.14]}, "next_atom_beyond_those_A": 3.51, "Voronoi_volume_A3": 17.4, "from_the_nearest_Ir_site_A": 0.26, "Bader_charge_e": 2.19}, "emptiest_Ir_site_before_it_was_emptied": {"height_A": 0.89, "neighbours_A": {"Ir": [2.52, 2.55, 2.64, 2.64, 2.64, 2.72, 2.79, 2.8, 2.93, 2.95]}, "next_atom_beyond_those_A": 3.29, "Voronoi_volume_A3": 15.6}, "nearest_atom_to_that_site_now_A": 2.26, "Al_to_that_A": 2.26, "over_the_lowest_form_eV": {"r²SCAN": 0.02}}, {"form": "C", "Al": {"height_A": 0.48, "neighbours_A": {"Ir": [2.49, 2.51, 2.54, 2.57, 2.6, 2.73, 2.73, 2.99, 3.06]}, "next_atom_beyond_those_A": 3.46, "Voronoi_volume_A3": 16.5, "from_the_nearest_Ir_site_A": 0.45, "Bader_charge_e": 2.2}, "emptiest_Ir_site_before_it_was_emptied": {"height_A": 0.89, "neighbours_A": {"Ir": [2.52, 2.55, 2.64, 2.64, 2.64, 2.72, 2.79, 2.8, 2.93, 2.95]}, "next_atom_beyond_those_A": 3.29, "Voronoi_volume_A3": 15.6}, "nearest_atom_to_that_site_now_A": 2.26, "Al_to_that_A": 2.26, "over_the_lowest_form_eV": {"r²SCAN": 0.04}}, {"form": "D", "Al": {"height_A": 0.86, "neighbours_A": {"Ir": [2.48, 2.53, 2.57, 2.61, 2.63, 2.76, 2.81, 2.97, 2.98, 3.2]}, "next_atom_beyond_those_A": 3.54, "Voronoi_volume_A3": 16.7, "from_the_nearest_Ir_site_A": 0.07, "Bader_charge_e": 2.2}, "emptiest_Ir_site_before_it_was_emptied": {"height_A": 1.4, "neighbours_A": {"Ir": [2.58, 2.66, 2.66, 2.69, 2.72, 2.72, 2.75, 2.77, 2.77, 2.79, 2.95]}, "next_atom_beyond_those_A": 3.64, "Voronoi_volume_A3": 15.2}, "nearest_atom_to_that_site_now_A": 2.47, "Al_to_that_A": 2.75, "over_the_lowest_form_eV": {"r²SCAN": 0.27}}, {"form": "E", "Al": {"height_A": 0.77, "neighbours_A": {"Ir": [2.49, 2.51, 2.57, 2.6, 2.68, 2.74, 2.86, 2.91, 3.03, 3.11, 3.12]}, "next_atom_beyond_those_A": 3.45, "Voronoi_volume_A3": 15.7, "from_the_nearest_Ir_site_A": 0.2, "Bader_charge_e": 2.23}, "emptiest_Ir_site_before_it_was_emptied": {"height_A": 0.54, "neighbours_A": {"Ir": [2.52, 2.55, 2.58, 2.6, 2.63, 2.64, 2.66, 2.68, 2.73]}, "next_atom_beyond_those_A": 3.5, "Voronoi_volume_A3": 14.7}, "nearest_atom_to_that_site_now_A": 2.26, "Al_to_that_A": 4.11, "over_the_lowest_form_eV": {"r²SCAN": 0.3}}, {"form": "F", "Al": {"height_A": 0.47, "neighbours_A": {"Ir": [2.48, 2.53, 2.54, 2.59, 2.6, 2.62, 2.64, 2.69, 2.76]}, "next_atom_beyond_those_A": 3.46, "Voronoi_volume_A3": 14.3, "from_the_nearest_Ir_site_A": 0.11, "Bader_charge_e": 2.25}, "emptiest_Ir_site_before_it_was_emptied": {"height_A": 0.54, "neighbours_A": {"Ir": [2.52, 2.55, 2.58, 2.6, 2.63, 2.64, 2.66, 2.68, 2.73]}, "next_atom_beyond_those_A": 3.5, "Voronoi_volume_A3": 14.7}, "nearest_atom_to_that_site_now_A": 2.25, "Al_to_that_A": 3.55, "over_the_lowest_form_eV": {"r²SCAN": 0.33}}, {"form": "G", "Al": {"height_A": 0.85, "neighbours_A": {"Ir": [2.5, 2.51, 2.6, 2.63, 2.66, 2.8, 2.81, 2.98, 3.02]}, "next_atom_beyond_those_A": 3.23, "Voronoi_volume_A3": 16.9, "from_the_nearest_Ir_site_A": 0.06, "Bader_charge_e": 2.19}, "emptiest_Ir_site_before_it_was_emptied": {"height_A": 1.4, "neighbours_A": {"Ir": [2.58, 2.66, 2.66, 2.69, 2.72, 2.72, 2.75, 2.77, 2.77, 2.79, 2.95]}, "next_atom_beyond_those_A": 3.64, "Voronoi_volume_A3": 15.2}, "nearest_atom_to_that_site_now_A": 2.44, "Al_to_that_A": 2.74, "over_the_lowest_form_eV": {"r²SCAN": 0.37}}, {"form": "H", "Al": {"height_A": 0.47, "neighbours_A": {"Ir": [2.48, 2.54, 2.55, 2.58, 2.6, 2.63, 2.63, 2.69, 2.86]}, "next_atom_beyond_those_A": 3.33, "Voronoi_volume_A3": 14.5, "from_the_nearest_Ir_site_A": 0.19, "Bader_charge_e": 2.25}, "emptiest_Ir_site_before_it_was_emptied": {"height_A": 1.4, "neighbours_A": {"Ir": [2.58, 2.66, 2.66, 2.69, 2.72, 2.72, 2.75, 2.77, 2.77, 2.79, 2.95]}, "next_atom_beyond_those_A": 3.64, "Voronoi_volume_A3": 15.2}, "nearest_atom_to_that_site_now_A": 2.42, "Al_to_that_A": 4.91, "over_the_lowest_form_eV": {"r²SCAN": 0.4}}, {"form": "I", "Al": {"height_A": 1.4, "neighbours_A": {"Ir": [2.55, 2.58, 2.59, 2.68, 2.7, 2.74, 2.79, 2.83, 2.85, 3.05]}, "next_atom_beyond_those_A": 3.48, "Voronoi_volume_A3": 16.3, "from_the_nearest_Ir_site_A": 0.09, "Bader_charge_e": 2.17}, "emptiest_Ir_site_before_it_was_emptied": {"height_A": 0.89, "neighbours_A": {"Ir": [2.52, 2.55, 2.64, 2.64, 2.64, 2.72, 2.79, 2.8, 2.93, 2.95]}, "next_atom_beyond_those_A": 3.29, "Voronoi_volume_A3": 15.6}, "nearest_atom_to_that_site_now_A": 2.39, "Al_to_that_A": 2.66, "over_the_lowest_form_eV": {"r²SCAN": 0.41}}], "lowest_form_over_the_lowest_state_of_Al_here_eV": {"r²SCAN": 1.19, "PBEsol": 1.25, "RPBE": 1.09}, "main_hops": [{"hop": 1, "between_forms": ["I", "G"], "atoms_that_move_A": [["Al", 2.68]], "Al_at_the_top": {"height_A": 0.9, "neighbours_A": {"Ir": [2.37, 2.46, 2.47, 2.58]}, "next_atom_beyond_those_A": 2.93, "Voronoi_volume_A3": 18.4, "Bader_charge_e": 2.15}, "top_over_its_two_ends_eV": {"r²SCAN": [0.53, 0.58]}, "top_over_the_lowest_form_eV": {"r²SCAN": 0.95}}, {"hop": 2, "between_forms": ["E", "D"], "atoms_that_move_A": [["Ir", 2.43]], "Ir_at_the_top": {"height_A": 0.9, "neighbours_A": {"Ir": [2.52, 2.56, 2.58, 2.58, 2.83, 2.86, 2.99], "Al": [2.57]}, "next_atom_beyond_those_A": 3.23, "Voronoi_volume_A3": 16.3, "Bader_charge_e": -0.3}, "top_over_its_two_ends_eV": {"r²SCAN": [1.12, 1.15]}, "top_over_the_lowest_form_eV": {"r²SCAN": 1.42}}, {"hop": 3, "between_forms": ["F", "H"], "atoms_that_move_A": [["Ir", 2.31]], "Ir_at_the_top": {"height_A": 0.25, "neighbours_A": {"Ir": [2.42, 2.55, 2.57, 2.73, 2.9, 3.0]}, "next_atom_beyond_those_A": 3.14, "Voronoi_volume_A3": 18.8, "Bader_charge_e": 0.02}, "top_over_its_two_ends_eV": {"r²SCAN": [1.19, 1.12]}, "top_over_the_lowest_form_eV": {"r²SCAN": 1.52}}], "lowest_route_along_[-111]": {"hops_in_a_repeat": 16, "repeat_A": {"[-111]": 6.66, "[1-45]": 0.0}, "highest_hop": 2, "migration_barrier_eV": {"r²SCAN": 1.42, "PBEsol": 1.44, "RPBE": 1.29}}, "lowest_route_along_[1-45]": {"hops_in_a_repeat": 16, "repeat_A": {"[-111]": 2.22, "[1-45]": 4.15}, "highest_hop": 3, "migration_barrier_eV": {"r²SCAN": 1.52, "PBEsol": 1.63, "RPBE": 1.41}}}, {"defect": "Al as an interstitial, or on a site beside an interstitial Ir atom", "searched": {"PET-MAD": {"starts": 171, "forms": 46, "paths": 1502}, "r²SCAN": {"forms": 6, "paths": 8, "further_tops_looked_at": 23}}, "forms": [{"form": "A", "Al": {"height_A": 0.49, "neighbours_A": {"Ir": [2.34, 2.36, 2.39, 2.41, 2.42, 2.45, 2.59, 2.61, 2.65]}, "next_atom_beyond_those_A": 3.32, "Voronoi_volume_A3": 11.9, "from_the_nearest_Ir_site_A": 2.11, "Bader_charge_e": 2.34}, "over_the_lowest_form_eV": {"r²SCAN": 0.0}}, {"form": "B", "Al": {"height_A": 0.68, "neighbours_A": {"Ir": [2.42, 2.43, 2.51, 2.51, 2.57, 2.7, 2.74, 2.92, 2.99]}, "next_atom_beyond_those_A": 3.04, "Voronoi_volume_A3": 14.5, "from_the_nearest_Ir_site_A": 0.28, "Bader_charge_e": 2.23}, "Ir_atom_farthest_off_a_site": {"height_A": 0.39, "neighbours_A": {"Ir": [2.4, 2.44, 2.48, 2.52, 2.55, 2.61, 2.62, 2.63], "Al": [2.42]}, "next_atom_beyond_those_A": 3.45, "Voronoi_volume_A3": 12.7, "from_the_nearest_Ir_site_A": 2.05}, "Al_to_that_A": 2.42, "host_atoms_well_off_their_sites": 1, "over_the_lowest_form_eV": {"r²SCAN": 1.3}}, {"form": "C", "Al": {"height_A": 0.47, "neighbours_A": {"Ir": [2.57, 2.59, 2.59, 2.61, 2.66, 2.71, 2.71, 2.72, 2.81, 2.94]}, "next_atom_beyond_those_A": 3.31, "Voronoi_volume_A3": 15.2, "from_the_nearest_Ir_site_A": 0.19, "Bader_charge_e": 2.21}, "Ir_atom_farthest_off_a_site": {"height_A": 0.46, "neighbours_A": {"Ir": [2.41, 2.46, 2.46, 2.48, 2.48, 2.49, 2.6, 2.66], "Al": [2.61]}, "next_atom_beyond_those_A": 3.3, "Voronoi_volume_A3": 12.7, "from_the_nearest_Ir_site_A": 2.06}, "Al_to_that_A": 2.61, "host_atoms_well_off_their_sites": 1, "over_the_lowest_form_eV": {"r²SCAN": 1.57}}, {"form": "D", "Al": {"height_A": 0.04, "neighbours_A": {"Ir": [2.34, 2.4, 2.45, 2.47, 2.6, 2.64, 2.78]}, "next_atom_beyond_those_A": 3.04, "Voronoi_volume_A3": 14.8, "from_the_nearest_Ir_site_A": 1.24, "Bader_charge_e": 2.28}, "Ir_atom_farthest_off_a_site": {"height_A": 0.61, "neighbours_A": {"Ir": [2.4, 2.46, 2.53, 2.56, 2.59, 2.61, 2.61, 2.82, 2.92], "Al": [2.47]}, "next_atom_beyond_those_A": 3.47, "Voronoi_volume_A3": 13.3, "from_the_nearest_Ir_site_A": 1.81}, "Al_to_that_A": 2.47, "host_atoms_well_off_their_sites": 1, "over_the_lowest_form_eV": {"r²SCAN": 1.61}}, {"form": "E", "Al": {"height_A": 0.56, "neighbours_A": {"Ir": [2.38, 2.41, 2.45, 2.47, 2.6, 2.76, 2.78, 2.79]}, "next_atom_beyond_those_A": 3.02, "Voronoi_volume_A3": 14.2, "from_the_nearest_Ir_site_A": 0.51, "Bader_charge_e": 2.25}, "Ir_atom_farthest_off_a_site": {"height_A": 0.21, "neighbours_A": {"Ir": [2.4, 2.52, 2.53, 2.56, 2.62, 2.65, 2.67, 2.91], "Al": [2.45]}, "next_atom_beyond_those_A": 3.35, "Voronoi_volume_A3": 14.3, "from_the_nearest_Ir_site_A": 1.78}, "Al_to_that_A": 2.45, "host_atoms_well_off_their_sites": 2, "over_the_lowest_form_eV": {"r²SCAN": 2.09}}, {"form": "F", "Al": {"height_A": 0.03, "neighbours_A": {"Ir": [2.59, 2.65, 2.71, 2.74, 2.77, 2.79, 2.81, 3.0, 3.02, 3.04, 3.27]}, "next_atom_beyond_those_A": 3.62, "Voronoi_volume_A3": 17.4, "from_the_nearest_Ir_site_A": 1.26, "Bader_charge_e": 2.12}, "Ir_atom_farthest_off_a_site": {"height_A": 0.32, "neighbours_A": {"Ir": [2.39, 2.43, 2.49, 2.53, 2.57, 2.61, 2.64, 2.66]}, "next_atom_beyond_those_A": 3.02, "Voronoi_volume_A3": 14.0, "from_the_nearest_Ir_site_A": 1.98}, "Al_to_that_A": 3.02, "host_atoms_well_off_their_sites": 2, "over_the_lowest_form_eV": {"r²SCAN": 2.66}}], "lowest_form_over_the_lowest_state_of_Al_here_eV": {"r²SCAN": 1.06, "PBEsol": 1.17, "RPBE": 1.03}, "main_hops": [{"hop": 1, "between_forms": ["A", "C"], "atoms_that_move_A": [["Ir", 2.49], ["Al", 2.13]], "Al_at_the_top": {"height_A": 0.29, "neighbours_A": {"Ir": [2.35, 2.41, 2.48, 2.53, 2.54, 2.56, 2.78, 2.81]}, "next_atom_beyond_those_A": 3.0, "Voronoi_volume_A3": 14.7, "Bader_charge_e": 2.3}, "top_over_its_two_ends_eV": {"r²SCAN": [2.43, 0.86]}, "top_over_the_lowest_form_eV": {"r²SCAN": 2.43}}, {"hop": 2, "between_forms": ["E", "C"], "atoms_that_move_A": [["Ir", 2.0]], "Ir_at_the_top": {"height_A": 0.27, "neighbours_A": {"Ir": [2.41, 2.43, 2.44, 2.71, 2.81, 2.84, 2.98, 2.98], "Al": [2.52]}, "next_atom_beyond_those_A": 3.26, "Voronoi_volume_A3": 15.4, "Bader_charge_e": -0.28}, "top_over_its_two_ends_eV": {"r²SCAN": [0.38, 0.9]}, "top_over_the_lowest_form_eV": {"r²SCAN": 2.47}}, {"hop": 3, "between_forms": ["F", "B"], "atoms_that_move_A": [["Ir", 1.67], ["Al", 1.26]], "Al_at_the_top": {"height_A": 0.03, "neighbours_A": {"Ir": [2.59, 2.65, 2.71, 2.74, 2.77, 2.79, 2.81, 3.0, 3.02, 3.04, 3.27]}, "next_atom_beyond_those_A": 3.62, "Voronoi_volume_A3": 17.4, "Bader_charge_e": 2.12}, "top": "Its higher end, as no barrier was found between the two.", "top_over_its_two_ends_eV": {"r²SCAN": [0.0, 1.36]}, "top_over_the_lowest_form_eV": {"r²SCAN": 2.66}}, {"hop": 4, "between_forms": ["D", "F"], "atoms_that_move_A": [["Ir", 1.85], ["Al", 0.95]], "Al_at_the_top": {"height_A": 0.02, "neighbours_A": {"Ir": [2.57, 2.61, 2.66, 2.72, 2.74, 2.78, 2.81, 2.88, 2.99, 3.04, 3.24]}, "next_atom_beyond_those_A": 3.62, "Voronoi_volume_A3": 16.7, "Bader_charge_e": 2.17}, "top_over_its_two_ends_eV": {"r²SCAN": [1.26, 0.2]}, "top_over_the_lowest_form_eV": {"r²SCAN": 2.86}}], "lowest_route_along_[-111]": {"hops_in_a_repeat": 8, "repeat_A": {"[-111]": 6.66, "[1-45]": 0.0}, "highest_hop": 2, "migration_barrier_eV": {"r²SCAN": 2.47, "PBEsol": 2.47, "RPBE": 2.16}}, "lowest_route_along_[1-45]": {"hops_in_a_repeat": 4, "repeat_A": {"[-111]": 2.22, "[1-45]": 4.15}, "highest_hop": 4, "migration_barrier_eV": {"r²SCAN": 2.86, "PBEsol": 2.85, "RPBE": 2.5}}}], "result": {"in the perfect crystal": {"carried_in_r²SCAN_by": "Al in place of Ir, with one Ir vacancy", "activation_energy_eV": {"r²SCAN": 4.11, "PBEsol": 4.45, "RPBE": 3.85}}, "along [-111]": {"carried_in_r²SCAN_by": "Al in place of Ir, with one Ir vacancy", "activation_energy_eV": {"r²SCAN": 2.61, "PBEsol": 2.69, "RPBE": 2.38}}, "along [1-45]": {"carried_in_r²SCAN_by": "Al in place of Ir, with one Ir vacancy", "activation_energy_eV": {"r²SCAN": 2.71, "PBEsol": 2.88, "RPBE": 2.5}}, "segregation_energy_eV_negative_if_bound": {"r²SCAN": -0.08, "PBEsol": -0.18, "RPBE": -0.12}, "easiest_top_over_the_lowest_state_in_the_perfect_crystal_eV": {"r²SCAN": 2.53, "PBEsol": 2.51, "RPBE": 2.25}, "easiest_direction_less_the_perfect_crystal_eV": {"r²SCAN": -1.49, "PBEsol": -1.75, "RPBE": -1.47}, "agreement": "The methods agree on the sign. In r²SCAN, PBEsol and RPBE the activation energy is lower along the boundary. They span 0.28 eV, or 16% of the largest.", "with_the_segregation_energy_counted": {"about": "That difference plus the segregation energy is the change in the activation energy of the flux of Al, while it's dilute and in equilibrium with the perfect crystal. A strongly bound one soon fills its sites, and then gains less.", "easiest_direction_less_the_perfect_crystal_eV": {"r²SCAN": -1.57, "PBEsol": -1.94, "RPBE": -1.6}, "agreement": "The methods agree on the sign. In r²SCAN, PBEsol and RPBE that flux has a lower activation energy along the boundary. They span 0.37 eV, or 19% of the largest."}, "log10_rates": {"about": "The common logarithm of (kT/h) exp(−E/kT), per second, with that activation energy as E. The prefactor is assumed, and entropies and correlation are left out, so it may be off by a few powers of ten.", "at_100_C": {"easiest direction": {"r²SCAN": -22.4, "PBEsol": -23.4, "RPBE": -19.3, "spread": 4.1}, "perfect crystal": {"r²SCAN": -42.6, "PBEsol": -47.2, "RPBE": -39.1, "spread": 8.1}}, "at_400_C": {"easiest direction": {"r²SCAN": -6.4, "PBEsol": -7.0, "RPBE": -4.7, "spread": 2.3}, "perfect crystal": {"r²SCAN": -17.6, "PBEsol": -20.2, "RPBE": -15.7, "spread": 4.5}}}}, "structures": {"of": "Al in place of Ir, with one Ir vacancy, at the boundary, relaxed in r²SCAN", "cell_A": [[8.8796, -4.1531, 0.0], [2.2199, 8.3061, 0.0], [0.0, 0.0, 25.2326]], "boundary_at_z_A": 12.62, "symbols": "Ir Ir Ir Ir Ir Ir Ir Ir Ir Ir Ir Ir Ir Ir Ir Ir Ir Ir Ir Ir Ir Ir Ir Ir Ir Ir Ir Ir Ir Ir Ir Ir Ir Ir Ir Ir Ir Ir Ir Ir Ir Ir Ir Ir Ir Ir Ir Ir Ir Ir Ir Ir Ir Ir Ir Ir Ir Ir Ir Ir Ir Ir Ir Ir Ir Ir Ir Ir Ir Ir Ir Ir Ir Ir Ir Ir Ir Ir Ir Ir Ir Ir Ir Ir Ir Ir Ir Ir Ir Ir Ir Ir Ir Ir Ir Ir Ir Ir Ir Ir Ir Ir Ir Ir Ir Ir Ir Ir Ir Ir Ir Ir Ir Ir Ir Ir Ir Ir Ir Ir Ir Ir Ir Ir Ir Ir Ir Ir Ir Ir Ir Ir Ir Ir Ir Ir Ir Ir Ir Ir Ir Ir Al", "lowest_form_A": [[1.6, 5.79, 0.54], [1.78, 3.28, 0.89], [-0.57, 4.53, 1.4], [-0.59, 1.93, 1.96], [0.52, 6.08, 23.27], [2.76, 4.53, 23.83], [-1.55, 3.28, 24.35], [0.5, 1.64, 24.7], [8.26, 5.79, 0.54], [8.44, 3.28, 0.89], [6.08, 4.53, 1.4], [6.07, 1.93, 1.96], [7.18, 6.08, 23.27], [9.41, 4.53, 23.83], [5.11, 3.28, 24.35], [7.15, 1.64, 24.7], [6.04, 9.94, 0.54], [6.22, 7.43, 0.89], [3.86, 8.68, 1.4], [3.85, 6.08, 1.96], [4.96, 10.23, 23.27], [7.19, 8.68, 23.83], [2.89, 7.43, 24.35], [4.93, 5.79, 24.7], [1.67, 7.56, 2.48], [1.66, 4.88, 2.98], [1.66, 2.21, 3.48], [-0.55, 3.71, 4.01], [3.89, 5.19, 4.51], [1.67, 6.66, 5.05], [1.67, 3.99, 5.56], [-0.56, 5.48, 6.04], [-0.54, 2.82, 6.59], [3.89, 4.31, 7.08], [1.67, 5.79, 7.59], [1.68, 3.12, 8.13], [-0.55, 4.59, 8.64], [-0.53, 1.93, 9.16], [1.7, 7.56, 9.66], [1.68, 4.89, 10.14], [1.72, 2.24, 10.68], [-0.54, 3.77, 11.22], [1.88, 6.58, 12.08], [0.62, 2.5, 13.14], [0.42, 5.03, 13.47], [2.76, 3.74, 14.07], [2.77, 6.36, 14.56], [0.58, 0.71, 15.04], [0.55, 3.41, 15.58], [0.52, 6.07, 16.08], [2.76, 4.62, 16.61], [-1.68, 3.11, 17.1], [0.54, 1.63, 17.63], [0.54, 4.31, 18.16], [2.77, 2.83, 18.65], [2.76, 5.49, 19.19], [-1.67, 4.0, 19.66], [0.55, 2.52, 20.17], [0.55, 5.19, 20.72], [2.77, 3.71, 21.22], [2.76, 6.37, 21.76], [0.55, 0.73, 22.25], [0.55, 3.41, 22.75], [8.33, 7.57, 2.48], [8.32, 4.89, 2.98], [8.32, 2.22, 3.48], [6.11, 3.71, 4.01], [10.55, 5.19, 4.52], [8.34, 6.67, 5.06], [8.33, 3.99, 5.56], [6.1, 5.49, 6.05], [6.12, 2.83, 6.6], [10.55, 4.31, 7.08], [8.33, 5.79, 7.6], [8.34, 3.11, 8.14], [6.1, 4.59, 8.65], [6.13, 1.94, 9.17], [8.36, 7.58, 9.66], [8.33, 4.89, 10.16], [8.4, 2.22, 10.7], [6.09, 3.76, 11.2], [10.42, 4.97, 11.76], [8.4, 6.66, 12.1], [7.27, 2.52, 13.13], [6.99, 5.06, 13.43], [9.45, 3.76, 13.98], [9.46, 6.37, 14.55], [7.18, 0.74, 15.06], [7.2, 3.45, 15.55], [7.19, 6.09, 16.05], [9.42, 4.59, 16.58], [4.98, 3.13, 17.1], [7.2, 1.64, 17.63], [7.2, 4.32, 18.14], [9.43, 2.83, 18.64], [9.42, 5.48, 19.17], [4.99, 4.0, 19.67], [7.21, 2.52, 20.17], [7.2, 5.19, 20.71], [9.43, 3.71, 21.22], [9.42, 6.37, 21.75], [7.2, 0.74, 22.25], [7.22, 3.41, 22.75], [6.11, 11.72, 2.48], [6.1, 9.04, 2.98], [6.1, 6.37, 3.48], [3.89, 7.86, 4.02], [8.33, 9.34, 4.52], [6.12, 10.82, 5.06], [6.12, 8.16, 5.58], [3.88, 9.63, 6.05], [3.9, 6.98, 6.6], [8.34, 8.47, 7.09], [6.11, 9.94, 7.61], [6.12, 7.27, 8.14], [3.89, 8.75, 8.65], [3.91, 6.08, 9.16], [6.1, 11.75, 9.7], [6.11, 9.05, 10.19], [6.12, 6.35, 10.7], [3.97, 7.89, 11.26], [8.18, 9.16, 11.77], [6.13, 10.89, 12.13], [4.84, 8.99, 13.37], [7.19, 7.9, 14.01], [7.24, 10.53, 14.56], [4.97, 4.93, 15.05], [4.99, 7.57, 15.53], [5.0, 10.24, 16.08], [7.19, 8.75, 16.58], [2.76, 7.27, 17.11], [4.97, 5.8, 17.64], [4.98, 8.46, 18.13], [7.21, 6.98, 18.63], [7.2, 9.65, 19.16], [2.77, 8.15, 19.68], [4.99, 6.67, 20.18], [4.99, 9.34, 20.7], [7.21, 7.86, 21.22], [7.2, 10.52, 21.75], [4.98, 4.89, 22.25], [5.0, 7.56, 22.75], [4.3, 5.36, 12.45]], "top_of_the_easiest_route_A": [[1.6, 5.79, 0.54], [1.78, 3.28, 0.89], [-0.57, 4.53, 1.4], [-0.59, 1.93, 1.96], [0.52, 6.08, 23.27], [2.76, 4.53, 23.83], [-1.55, 3.28, 24.35], [0.5, 1.64, 24.7], [8.26, 5.79, 0.54], [8.44, 3.28, 0.89], [6.08, 4.53, 1.4], [6.07, 1.93, 1.96], [7.18, 6.08, 23.27], [9.41, 4.53, 23.83], [5.11, 3.28, 24.35], [7.15, 1.64, 24.7], [6.04, 9.94, 0.54], [6.22, 7.43, 0.89], [3.86, 8.68, 1.4], [3.85, 6.08, 1.96], [4.96, 10.23, 23.27], [7.19, 8.68, 23.83], [2.89, 7.43, 24.35], [4.93, 5.79, 24.7], [1.68, 7.57, 2.48], [1.67, 4.89, 2.99], [1.67, 2.23, 3.48], [-0.54, 3.72, 4.02], [3.9, 5.21, 4.53], [1.69, 6.69, 5.05], [1.7, 4.03, 5.59], [-0.54, 5.5, 6.05], [-0.51, 2.85, 6.61], [3.92, 4.34, 7.1], [1.7, 5.83, 7.59], [1.72, 3.16, 8.18], [-0.53, 4.64, 8.64], [-0.49, 1.97, 9.18], [1.7, 7.63, 9.63], [1.69, 5.0, 10.16], [1.75, 2.32, 10.79], [-0.44, 3.77, 11.27], [1.73, 6.91, 12.07], [0.42, 5.14, 13.5], [1.98, 3.15, 13.52], [2.75, 6.23, 14.5], [0.52, 0.7, 15.03], [0.46, 3.4, 15.59], [0.53, 6.03, 16.09], [2.73, 4.55, 16.59], [-1.74, 3.07, 17.1], [0.51, 1.61, 17.62], [0.52, 4.27, 18.14], [2.74, 2.79, 18.62], [2.75, 5.46, 19.16], [-1.69, 3.97, 19.68], [0.54, 2.49, 20.18], [0.53, 5.17, 20.7], [2.76, 3.69, 21.22], [2.75, 6.35, 21.73], [0.54, 0.72, 22.25], [0.55, 3.4, 22.75], [8.34, 7.58, 2.48], [8.33, 4.9, 2.98], [8.33, 2.23, 3.48], [6.12, 3.73, 4.01], [10.56, 5.21, 4.51], [8.35, 6.69, 5.05], [8.35, 4.01, 5.56], [6.12, 5.51, 6.05], [6.14, 2.86, 6.6], [10.57, 4.36, 7.07], [8.36, 5.82, 7.58], [8.36, 3.15, 8.12], [6.14, 4.64, 8.65], [6.15, 1.98, 9.19], [8.41, 7.59, 9.64], [8.38, 4.93, 10.13], [8.4, 2.3, 10.69], [6.12, 3.88, 11.24], [10.98, 5.44, 12.5], [8.56, 6.61, 12.08], [7.21, 2.53, 13.13], [7.14, 5.04, 13.53], [9.4, 3.67, 14.1], [9.42, 6.32, 14.56], [7.17, 0.69, 15.04], [7.18, 3.37, 15.59], [7.17, 6.05, 16.08], [9.41, 4.56, 16.61], [4.93, 3.07, 17.1], [7.17, 1.6, 17.64], [7.18, 4.28, 18.15], [9.41, 2.79, 18.64], [9.4, 5.46, 19.18], [4.97, 3.97, 19.67], [7.2, 2.49, 20.17], [7.19, 5.17, 20.72], [9.42, 3.69, 21.22], [9.41, 6.36, 21.76], [7.2, 0.72, 22.25], [7.21, 3.4, 22.75], [6.12, 11.73, 2.48], [6.11, 9.05, 2.98], [6.11, 6.39, 3.48], [3.9, 7.88, 4.02], [8.34, 9.36, 4.52], [6.13, 10.85, 5.06], [6.13, 8.19, 5.58], [3.9, 9.67, 6.05], [3.92, 7.02, 6.59], [8.36, 8.5, 7.08], [6.12, 9.98, 7.6], [6.15, 7.31, 8.13], [3.92, 8.8, 8.64], [3.94, 6.14, 9.16], [6.15, 11.82, 9.72], [6.16, 9.1, 10.15], [6.2, 6.43, 10.66], [3.92, 7.98, 11.17], [8.27, 9.12, 11.75], [6.27, 10.76, 12.14], [5.02, 6.42, 13.01], [4.84, 8.98, 13.38], [7.22, 7.85, 13.97], [7.22, 10.49, 14.58], [4.94, 4.82, 15.07], [4.96, 7.5, 15.51], [4.94, 10.25, 15.96], [7.16, 8.72, 16.57], [2.76, 7.23, 17.07], [4.97, 5.76, 17.62], [4.95, 8.44, 18.11], [7.18, 6.95, 18.64], [7.18, 9.6, 19.17], [2.75, 8.12, 19.66], [4.98, 6.65, 20.16], [4.97, 9.32, 20.7], [7.2, 7.85, 21.23], [7.19, 10.51, 21.74], [4.97, 4.88, 22.25], [4.99, 7.55, 22.74], [3.3, 4.86, 12.12]]}, "run_times": ["search for forms and paths on the learned potential PET-MAD, 24 runs (107 to 145 atoms): 2 to 2,247 s each on 8 vCPUs (AMD EPYC, Intel Xeon).", "search for forms and paths on the learned potential PET-MAD, 2 runs (143 to 145 atoms): 5,125 to 5,178 s each on 16 vCPUs (Intel Xeon).", "force constants on the learned potential PET-MAD, from which DFT's optimiser starts, 27 runs (143 to 145 atoms): 40 to 251 s each on 8 vCPUs (AMD EPYC, Intel Xeon).", "r²SCAN relaxations of forms, paths and saddles in the DFT code, 34 runs (143 to 145 atoms): 15 to 266 s each on one H100.", "r²SCAN single point, with a search for lower electronic states, in the DFT code, 25 runs (108 to 145 atoms): 49 to 84 s each on one H100.", "PBEsol stresses of the perfect crystal, for its lattice, in the DFT code (1 atoms): 5 s on 16 vCPUs (AMD EPYC).", "PBEsol single point, with a search for lower electronic states, in the DFT code, 9 runs (143 to 145 atoms): 21 to 30 s each on one H100.", "RPBE stresses of the perfect crystal, for its lattice, in the DFT code (1 atoms): 5 s on 16 vCPUs (AMD EPYC).", "RPBE single point, with a search for lower electronic states, in the DFT code, 9 runs (143 to 145 atoms): 22 to 32 s each on one H100.", "r²SCAN single point, with a search for lower electronic states, in the DFT code, 2 runs (108 to 144 atoms): 49 to 57 s each on one H200.", "PBEsol single point, with a search for lower electronic states, in the DFT code (144 atoms): 24 s on one H200.", "RPBE single point, with a search for lower electronic states, in the DFT code (144 atoms): 25 s on one H200.", "r²SCAN relaxations of forms, paths and saddles in the DFT code, 5 runs (107 to 108 atoms): 408 to 703 s each on 8 vCPUs (AMD EPYC 9755).", "PBEsol single point, with a search for lower electronic states, in the DFT code, 4 runs (107 to 108 atoms): 197 to 226 s each on 8 vCPUs (AMD EPYC, AMD EPYC 9755).", "RPBE single point, with a search for lower electronic states, in the DFT code, 4 runs (107 to 108 atoms): 204 to 258 s each on 8 vCPUs (AMD EPYC, AMD EPYC 9755).", "r²SCAN single point, with a search for lower electronic states, in the DFT code, 4 runs (107 atoms): 439 to 710 s each on 16 vCPUs (AMD EPYC, AMD EPYC 9755, Intel Xeon, Intel Xeon 6975P-C)."]}